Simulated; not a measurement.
{"formula": "Fr2NaCmCl6", "space_group": "Fm-3m", "property": "magnetic ordering temperature, exchange couplings and magnons", "method": {"name": "r²SCAN+rVV10 fit to collinear orders' energies, with a classical Monte Carlo", "program": "The DFT code and UppASD 6.0.2", "known_error": "Our tests had too few crystals with such spins to give its error."}, "notes": ["These values belong to the calculated collinear order, which may well not be the real one, and another order would have others.", "The couplings are from the energies of collinear orders, with the relaxed crystal held. 8 runs were made, in cells of up to 40 atoms. The k-meshes have 9 to 27 points.", "The Curie–Weiss temperature is much rougher than an ordering temperature, and can have the wrong sign where couplings compete.", "With the same couplings, quantum spins S would have mean-field and Curie–Weiss temperatures (S + 1)/S times as large as these classical ones.", "The remaining notes are on the crystal's structure and ground state.", "Nearly all the compounds of Cm and Fr from which the hull is built are copies of like elements' compounds, so a missing competing phase is likelier than usual.", "The gap of a halide in r²SCAN+rVV10 is typically 25 to 35% too narrow, by our tests.", "With spin–orbit coupling a gap in r²SCAN+rVV10 is usually too narrow, so it needn't be nearer the real one than the gap without.", "r²SCAN+rVV10 can choose the wrong magnetic order, or give one to a crystal that really has none."], "caution": "Some of these results are doubtful; see the notes after them.", "structure": {"cell": {"a": 10.805}, "sites": [["Fr", "8c", 0.25, 0.25, 0.25], ["Na", "4a", 0, 0, 0], ["Cm", "4b", 0.5, 0.5, 0.5], ["Cl", "24e", 0.2514, 0, 0]], "relaxed_in": "r²SCAN+rVV10", "starting_structure": "a guess, made by putting other elements into another crystal's structure, with its cell estimated from like compounds, by learned potentials and a fit to DFT's volumes"}, "values": {"curie_temperature_K": null}, "ground_state": {"method": "r²SCAN+rVV10", "program": "dft", "energy_above_hull_meV_per_atom": 0, "magnetic_order": "ferromagnetic", "kind_of_order_is_decided_in_this_method": false}, "notes_on_the_results": {"notes": ["Because of the f moments of Cm, none of the figures below is given as a value.", "They are fitted to E = −Σ J e·e over pairs of unit vectors, so a positive J favours parallel spins. There is 1 coupling, out to 7.6 Å, which takes in those of longer bonds. The fit misses the energies by 0.00 meV per spin, where those energies span 0.11 meV per spin. The spins are Cm 7.0 μB, by the orders' net moments. Spin–orbit coupling is left out, and the functional describes the f moments of Cm badly, so what follows may be far from the truth. One of the orders lies 0.11 meV per spin below the calculated order.", "The chief couplings in meV, each with the first atom's number of such neighbours: Cm–Cm −0.01 (12 at 7.64 Å).", "All of one atom's couplings add up to: Cm −0.17 meV.", "Cooled in UppASD, the model ends in a spiral or canted state, 0.11 meV per spin below this order. In that state the Cm–Cm pairs at 7.64 Å that are parallel in this order have a mean cosine of −0.33.", "In a classical Monte Carlo (UppASD) the cooled state orders at 0.07 K, against 0.22 K in mean field. That state isn't the collinear order that was calculated. In one direction its order has next to no stiffness, since its layers or chains are hardly coupled or since couplings cancel, and a lone layer or chain of such spins never quite orders. So the Monte Carlo's figure is only an estimate: the temperature at which the order spreads across the finite sample that was simulated, or across one of its layers. Whether and where the real crystal orders would depend on its anisotropy and on quantum fluctuations, which are left out. The Curie–Weiss temperature is −0.65 K for these classical spins.", "The remaining notes are on the crystal's structure and ground state.", "The magnetic order is undecided, since the lowest states are too close to rank with confidence. The spins lie 7.6 Å or more apart and hardly couple, so they would be paramagnetic at all but the lowest temperatures.", "The gap depends on the order: in r²SCAN+rVV10 and on the same k-points, another state, with opposed spins and no net moment, has a gap that is 0.07 eV wider."]}, "run_times": {"this_property": ["r²SCAN+rVV10 single point, 4 runs (20 atoms, spin-polarised): from 83 s (3×3×3 k-mesh) to 2.5 min (25 k-points) on 4 vCPUs (Intel Xeon), summing to 7.8 min.", "r²SCAN+rVV10 single point, 4 runs (40 atoms, spin-polarised): from 89 s to 1.9 min (both of those: 9 k-points) on 16 vCPUs, summing to 6.6 min.", "UppASD, classical Heisenberg Monte Carlo temperature scan with the model's ground state (1 spin and 6 couplings per cell, supercells of some thousands of spins): 32 s on 16 vCPUs (AMD EPYC).", "Together these used 2.4 vCPU-hours."]}}